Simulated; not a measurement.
{"reaction": "MoHCp(CO)3 + AlCl3 → MoHCl(CO)3 + AlCpCl2", "what": "Exchange of ligands in the gas: Cp on Mo changes places with Cl on the Al of AlCl3.", "abbreviations": {"Cp": "cyclopentadienyl, C5H5"}, "about": "One reaction of two uncharged molecules in the gas. The first is a precursor for atomic layer or chemical vapour deposition, a fragment of one or the product of its earlier exchanges, and the other a co-reactant, etchant, by-product or radical that it may meet. Such reactions run where doses overlap, and are only analogues of those on a surface. The reaction was listed by rule, so the same pair may react faster in another way, and its molecules may never have been made. Each is taken as a monomer, though some, such as BH3 and many of Al's, dimerise. Formulas show which atoms are joined, and no multiple bonds.", "method": {"program": "PySCF 2.15.1, in Gaussian basis sets with density fitting. Elements beyond Kr have scalar-relativistic core potentials, and lighter ones no relativity.", "search": "The learned potential OrbMol-v2 searched each molecule's shapes, conformers and spins. It sought the path from random guesses with the bonds half made, and by drawing the free molecules together, and followed each saddle down on both sides. Isomers of one complex are taken to interconvert freely.", "structures": "The lowest few forms of each molecule and the lowest path's saddles were relaxed in ωB97X-D3(BJ), in def2-TZVP with def2-SVP on C and H. So were that path's intermediates, and the reactants' complex and the deepest one where the potential binds them by over 34 kJ/mol, in one whole spin. That functional also gave the harmonic vibrations (by finite differences), the dipoles, the Mayer bond orders and the Hirshfeld charges, whose free atoms are spherical, spin-restricted Hartree–Fock ones. A structure that is marked as repeated is ωB97X-V's instead, as are its vibrations.", "energies": "Single points on those structures in def2-TZVPD, with no counterpoise correction. ωB97M-V is the main method, and each molecule has the spin that is lowest in it. Open shells are unrestricted, and so is a singlet saddle, pair's complex or molecule with a partly filled d shell, where ωB97X-D3(BJ) finds that lower. Those states were tested for stability only in that functional, from which the others start. The d⁰ molecules of Cr, Ru and Os were tested too, unless a doubt says otherwise, but are taken as open shells only where all four functionals prefer that by 8 kJ/mol or more, since exact exchange favours it. Other singlet molecules are restricted and untested. r²SCAN has no exact exchange, and usually puts barriers too low. Spin–orbit coupling is left out, but for the levels of free O, OH and halogen atoms, which are from separate first-order PBE0 runs in our DFT code.", "thermal_terms": "Ideal gases at 1 bar, of rigid rotors with unscaled harmonic vibrations, each in one conformer. The entropy of modes under about 100 cm⁻¹ is damped by Grimme's formula. All the methods share these terms.", "rates": "Transition-state theory from the free reactants over each saddle, with Eckart's tunnelling. That is in series with their meeting, as hard spheres 5 Å across, and with the products' parting, by detailed balance with such a meeting (or for a single product, with its falling apart at kT/h). They're forward rates, in the limit of high pressure, with any complex in a steady state. An error of 10 kJ/mol changes one eightfold at 300 °C. The shared entropies' error can be tenfold too, and isn't in the spread."}, "known_errors": ["Against measurements on small molecules, ωB97M-V missed three of our five marks. Its reaction enthalpies are off by 7 kJ/mol on average (8%) in 27 cases with no transition metal, which passed, and by 20 (24%) in 14 with one, which missed. Its 16 rates of abstraction are off threefold on average, which passed. Its 12 other rates are off twentyfold, and their changes between like cases by 106%, which missed. The worst are its only two of transition metals: Ti(NMe2)4 with NH3 is ten million times too slow, for no known reason, and Fe(CO)4 with H2, which changes spin, 20,000 times too fast. Its 20 activation energies are off by 7 kJ/mol (42%), which missed. In that order CCSD(T), which lacks that Ti case, is off by 6%, 16%, elevenfold, eightfold and 21%. Four more cases have no calculated rate. Nearly all the rates are of silanes and germanes, and none is of Mo, W, Ru, Rh or Ir, nor of an exchange between centres, a silylation, an addition to an oxo or a transfer of O.", "In 47 random cases with a rate, most of them small, a separate search from other random starts gave one over ten times higher in 1 (2%), by 300,000 times, and over ten times lower in 2.", "DFT refines only the potential's lowest saddle for a stage, unless that fails. "], "molecules": {"MoHCp(CO)3": {"spin": "singlet", "reacting_bonds": ["Mo–C 2.31 Å, order 0.43; summed over that group's 5 donor atoms, 1.96"], "charges_e": ["Mo +0.30"], "dipole_D": 3.69, "symmetry_number": 1}, "AlCl3": {"spin": "singlet", "reacting_bonds": ["Al–Cl 2.07 Å, order 1.27"], "charges_e": ["Al +0.54"], "dipole_D": 0.0, "symmetry_number": 6}, "MoHCl(CO)3": {"spin": "singlet", "reacting_bonds": ["Mo–Cl 2.29 Å, order 0.92"], "charges_e": ["Mo +0.42"], "dipole_D": 1.35, "symmetry_number": 1}, "AlCpCl2": {"spin": "singlet", "reacting_bonds": ["Al–C 2.19 Å, order 0.47; summed over that group's 5 donor atoms, 2.18"], "charges_e": ["Al +0.46"], "dipole_D": 4.17, "symmetry_number": 1}}, "reaction_enthalpy_at_298_K_kJ_mol": {"ωB97M-V": 192.8, "PW6B95-D3(BJ)": 178.2, "PBE0-D3(BJ)": 174.6, "r²SCAN-D4": 171.0, "range": "21.8 kJ/mol, 12% of their mean size", "signs": "agree"}, "of_which_zero_point_kJ_mol": -2.5, "ωB97M-V_reaction_free_energy_at_1_bar_kJ_mol": {"100 °C": 177.8, "200 °C": 174.0, "300 °C": 170.2, "400 °C": 166.4}, "paths": [{"whole_spin": "singlet", "tries": 64, "path": "The lowest found. A lower one may exist.", "stages": [{"saddle_between": "the reactants' complex and an intermediate with both the old and the new bonds, by descents on the potential, whose saddle is like this one", "imaginary_mode_cm-1": "109i", "enthalpy_over_the_free_reactants_at_298_K_kJ_mol": {"ωB97M-V": 69.8, "PW6B95-D3(BJ)": 62.9, "PBE0-D3(BJ)": 62.3, "r²SCAN-D4": 62.0, "range": "7.8 kJ/mol, 12% of their mean size", "signs": "agree"}, "of_which_zero_point_kJ_mol": 0.4, "entropy_at_298_K_J_mol_K": -182.2, "parting": ["Mo–C 2.37 Å, order 0.36; summed over that group's 5 donor atoms, 1.21", "Al–Cl 2.15 Å, order 0.94"], "forming": ["Mo–Cl 2.95 Å, order 0.29", "Al–C 2.09 Å, order 0.57; summed over that group's 5 donor atoms, 0.63"], "charge_on_the_first_reactants_atoms_e": 0.26, "structure_Å": "Mo 0.00 0.00 0.00; C 0.22 -0.42 2.86; H 0.20 -0.88 3.86; C 1.18 0.61 2.57; H 2.24 0.57 2.85; C 0.56 1.63 1.85; H 1.04 2.55 1.51; C -0.85 1.33 1.77; H -1.62 2.01 1.41; C -1.05 0.05 2.29; H -2.01 -0.45 2.41; C 1.28 -0.04 -1.53; O 1.99 -0.01 -2.42; C -1.58 0.73 -0.84; O -2.51 1.18 -1.34; C -0.67 -1.59 -1.01; O -1.07 -2.47 -1.62; H 0.12 1.39 -0.90; Al 0.97 -2.30 2.32; Cl 2.12 -2.94 3.97; Cl 2.22 -1.84 0.63; Cl -0.70 -3.48 1.81"}, {"repeated": "So it was repeated in ωB97X-V, which gave any structure and vibrations here.", "no_barrier": "On the potential the free products can fall together into an intermediate with both the old and the new bonds with no barrier. ωB97X-V single points at 24 places on that approach, from +7 to -161 kJ/mol over those molecules in their lowest spins (with the zero of the first run), show none over 4 kJ/mol, though one between two of them wouldn't show, and that functional and basis tend to bind more than ωB97M-V does."}], "lowest_complexes_found": [{"what": "the reactants' complex", "enthalpy_over_the_free_reactants_at_298_K_kJ_mol": {"ωB97M-V": -75.3, "PW6B95-D3(BJ)": -76.3, "PBE0-D3(BJ)": -71.2, "r²SCAN-D4": -62.2, "range": "14.1 kJ/mol, 20% of their mean size", "signs": "agree"}, "entropy_at_298_K_J_mol_K": -166.0, "parting": ["Mo–C 2.28 Å, order 0.51; summed over that group's 5 donor atoms, 2.27", "Al–Cl 2.11 Å, order 1.10"], "forming": ["Mo–Cl 3.96 Å, order 0.02", "Al–C 3.36 Å, order 0.00"], "other_bonds_between_the_two": ["Mo–Al 3.20 Å, order 0.21", "H–Al 1.74 Å, order 0.30"], "charge_on_the_first_reactants_atoms_e": 0.34}, {"what": "an intermediate with both the old and the new bonds", "enthalpy_over_the_free_reactants_at_298_K_kJ_mol": {"ωB97M-V": 21.4, "PW6B95-D3(BJ)": 11.2, "PBE0-D3(BJ)": 9.2, "r²SCAN-D4": 10.4, "range": "12.2 kJ/mol, 93% of their mean size", "signs": "agree"}, "entropy_at_298_K_J_mol_K": -176.9, "parting": ["Mo–C 2.65 Å, order 0.30; summed over that group's 5 donor atoms, 0.55", "Al–Cl 2.19 Å, order 0.81"], "forming": ["Mo–Cl 2.55 Å, order 0.50", "Al–C 2.00 Å, order 0.78; summed over that group's 5 donor atoms, 1.05"], "other_bonds_between_the_two": ["Mo–Cl 2.64 Å, order 0.43"], "charge_on_the_first_reactants_atoms_e": 0.09}]}], "rates": {"°C": [100, 200, 300, 400], "log10_rate_constant_cm3_per_molecule_and_s": {"ωB97M-V": [-34.5, -28.8, -25.1, -22.4], "PW6B95-D3(BJ)": [-32.5, -27.2, -23.7, -21.4], "PBE0-D3(BJ)": [-32.0, -26.8, -23.4, -21.1], "r²SCAN-D4": [-31.5, -26.4, -23.1, -20.9], "range": [3.0, 2.4, 2.0, 1.5]}, "ωB97M-V_log10_chance_per_collision": [-24.9, -19.2, -15.5, -13.0], "ωB97M-V_limited_at_300_°C_by": "the products' parting, so this is only a ceiling, and the need to line up can make the real rate far lower", "ωB97M-V_tunnelling_factor_at_the_highest_saddle": [1.0, 1.0, 1.0, 1.0]}, "run_times": ["search over shapes, conformers and spins, with the learned potential OrbMol-v2, 4 runs (4 to 18 atoms): 13 to 160 s each on 4 vCPUs (AMD EPYC).", "ωB97X-D3(BJ) relaxations and vibrations, and single points in four functionals, in PySCF, 3 runs (9 to 18 atoms): 547 to 3,299 s each on 8 vCPUs (AMD EPYC).", "ωB97X-D3(BJ) relaxations and vibrations, and single points in four functionals, in PySCF (4 atoms): 68 s on 4 vCPUs (AMD EPYC).", "search for a reaction's path, with the learned potential OrbMol-v2 (22 atoms): 947 s on 16 vCPUs (AMD EPYC).", "ωB97X-D3(BJ) saddle search and vibrations, and single points in four functionals, in PySCF (22 atoms): 2,350 s on 32 vCPUs (Intel Xeon).", "ωB97X-D3(BJ) single points along a path, and a saddle search from its top, in PySCF (22 atoms): 6,589 s on 32 vCPUs (AMD EPYC).", "ωB97X-V single points along a path, in PySCF (22 atoms): 6,425 s on 32 vCPUs (Intel Xeon).", "ωB97X-D3(BJ) relaxation of a complex, its vibrations, and single points in four functionals, in PySCF, 2 runs (22 atoms): 4,579 to 8,386 s each on 32 vCPUs (AMD EPYC)."]}